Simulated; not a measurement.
{"formula": "Ta3V8Al", "space_group": "P3m1", "property": "plasma frequency and Fermi velocity", "method": {"name": "r²SCAN", "program": "The DFT code and BoltzTraP2 26.3.1", "known_error": "In our tests on 28 metals, its plasma frequencies missed the measured ones by 13% in the median and were mostly too high, most of all in the magnets Fe and FeSn, at 1.7 and 2.6 times the measured."}, "notes": ["BoltzTraP2 interpolated the bands from 991 irreducible k-points. The sums over the Fermi surface are at 300 K, without spin–orbit coupling. The plasma frequency is Drude's, unscreened. All electrons are taken to have one mean free path λ, which isn't calculated. Correlations that make electrons heavier are left out."], "structure": {"cell": {"a": 5.006, "c": 8.148}, "sites": [["Ta", "1a", 0, 0, 0], ["Ta", "1a", 0, 0, 0.3721], ["Ta", "1b", "1/3", "2/3", 0.4964], ["V", "1c", "2/3", "1/3", 0.4374], ["V", "1c", "2/3", "1/3", 0.9396], ["V", "3d", 0.4978, 0.5022, 0.1842], ["V", "3d", 0.8371, 0.1629, 0.6845], ["Al", "1b", "1/3", "2/3", 0.8726]], "relaxed_in": "r²SCAN", "starting_structure": "a guess, made by putting other elements into another crystal's structure, and relaxing or resizing it with learned potentials"}, "values": {"plasma_frequency_eV": 2.68, "rms_fermi_velocity_1e5_m_per_s": 1.88, "resistivity_times_mean_free_path_1e-16_ohm_m2": 14.3, "lowest_plasma_frequency_eV": 1.52, "highest_plasma_frequency_eV": 3.11, "resistivity_times_mean_free_path_along_best_axis_1e-16_ohm_m2": 11.0, "resistivity_times_mean_free_path_along_worst_axis_1e-16_ohm_m2": 36.3}, "ground_state": {"method": "r²SCAN", "program": "dft", "energy_above_hull_meV_per_atom": 111, "magnetic_order": "none"}, "notes_on_the_results": {"notes": ["The plasma frequency is 3.11 eV in the ab plane and 1.52 along c, with a root mean square of 2.68. On their own k-mesh, these sums have 1.14 states per eV and atom at the Fermi level.", "The resistivity times λ is 11.0 × 10⁻¹⁶ Ω m² in the ab plane and 36.3 along c, with a harmonic mean of 14.3."]}, "run_times": {"this_property": ["r²SCAN single point with band energies (12 atoms, 288 k-points, bands at 54 k-points): 37 s on 4 vCPUs (Intel Xeon).", "r²SCAN single point with band energies, 6 runs (12 atoms, 288 k-points): from 19 s (bands at 147 k-points) to 77 s (bands at 991 k-points) on 16 vCPUs (Intel Xeon), summing to 3.9 min.", "BoltzTraP2, band interpolation and Boltzmann transport, 4 runs (12 atoms, 8 bands): from 3 s (54 irreducible k-points) to 9 s (991 irreducible k-points) on 4 vCPUs (AMD EPYC), summing to 20 s.", "Together these used 66 vCPU-minutes."]}}